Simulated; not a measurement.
{"formula": "Sr3InAlO6", "space_group": "R-3c", "property": "infrared spectrum", "method": {"name": "r²SCAN, from the harmonic vibrations at Γ and the Born charges", "program": "dft", "known_error": "In our tests of r²SCAN on 200 measured infrared and Raman lines of 41 crystals, half of the frequencies were within 1.6% and nine in ten within 7%, soft ones worst, but no intensity was compared with a measurement."}, "notes": ["By symmetry, the optical modes are 4A1g + 10Eg, seen in Raman spectra alone; 6A2u + 11Eu, seen in infrared spectra alone; and 5A1u + 6A2g, seen in neither.", "Only a few kinds of bond are examined in naming a mode's motion, so it may also stretch others.", "The lines are at their harmonic, transverse frequencies. Stability away from Γ wasn't calculated. Intensities are areas, averaged over directions and for a mole of the formula as it's written. A relative one has the largest as 100, and is null where symmetry forbids the line. Brackets give the direction of the field that is absorbed. Only the main shares of the kinetic energy are given.", "The remaining notes are on the crystal's structure and ground state.", "The gap in r²SCAN is typically 20 to 30% too narrow, by our tests."], "caution": "Some of these results are doubtful; see the notes after them.", "structure": {"cell": {"a": 9.662, "c": 11.027}, "sites": [["Sr", "18e", 0.364, 0, 0.25], ["In", "6a", 0, 0, 0.25], ["Al", "6b", 0, 0, 0], ["O", "36f", 0.0201, 0.1694, 0.3922]], "relaxed_in": "r²SCAN", "starting_structure": "a guess, made by putting other elements into another crystal's structure, and relaxing or resizing it with learned potentials"}, "values": {"infrared_active_lines": 17, "strongest_line_cm-1": 323, "its_intensity_km_per_mol": 1994, "total_intensity_km_per_mol": 7233, "highest_polar_longitudinal_frequency_cm-1": 627, "lines": [{"frequency_cm-1": 106, "symmetry": "Eg", "relative_intensity": null, "raman_active": true, "kinetic_energy": "In 65%, Sr 27%"}, {"frequency_cm-1": 120, "symmetry": "A2g", "relative_intensity": null, "raman_active": false, "kinetic_energy": "Sr 98%"}, {"frequency_cm-1": 124, "symmetry": "Eu (⊥ c)", "relative_intensity": 0, "raman_active": false, "kinetic_energy": "Sr 98%"}, {"frequency_cm-1": 126, "symmetry": "A1g", "relative_intensity": null, "raman_active": true, "kinetic_energy": "Sr 100%"}, {"frequency_cm-1": 130, "symmetry": "A2u (∥ c)", "relative_intensity": 0, "raman_active": false, "kinetic_energy": "Sr 91%"}, {"frequency_cm-1": 132, "symmetry": "Eg", "relative_intensity": null, "raman_active": true, "kinetic_energy": "Sr 92%"}, {"frequency_cm-1": 142, "symmetry": "A2u (∥ c)", "relative_intensity": 3, "raman_active": false, "kinetic_energy": "Sr 51%, In 37%"}, {"frequency_cm-1": 154, "symmetry": "Eu (⊥ c)", "relative_intensity": 1, "raman_active": false, "kinetic_energy": "Sr 46%, In 46%"}, {"frequency_cm-1": 161, "symmetry": "Eg", "relative_intensity": null, "raman_active": true, "kinetic_energy": "Sr 93%"}, {"frequency_cm-1": 170, "symmetry": "A2g", "relative_intensity": null, "raman_active": false, "kinetic_energy": "Sr 82%"}, {"frequency_cm-1": 172, "symmetry": "A1u", "relative_intensity": null, "raman_active": false, "kinetic_energy": "Sr 98%"}, {"frequency_cm-1": 173, "symmetry": "Eu (⊥ c)", "relative_intensity": 7, "raman_active": false, "kinetic_energy": "Sr 71%, In 21%"}, {"frequency_cm-1": 203, "symmetry": "Eg", "relative_intensity": null, "raman_active": true, "kinetic_energy": "Sr 83%"}, {"frequency_cm-1": 212, "symmetry": "A2g", "relative_intensity": null, "raman_active": false, "kinetic_energy": "O 82%, In 18%", "motion": "turns AlO₆ groups"}, {"frequency_cm-1": 225, "symmetry": "A1g", "relative_intensity": null, "raman_active": true, "kinetic_energy": "O 100%", "motion": "turns AlO₆ groups"}, {"frequency_cm-1": 229, "symmetry": "Eu (⊥ c)", "relative_intensity": 96, "raman_active": false, "kinetic_energy": "O 56%, Sr 20%, Al 17%", "motion": "shifts AlO₆ groups"}, {"frequency_cm-1": 234, "symmetry": "Eu (⊥ c)", "relative_intensity": 2, "raman_active": false, "kinetic_energy": "O 64%, Al 28%", "motion": "shifts AlO₆ groups"}, {"frequency_cm-1": 236, "symmetry": "A2g", "relative_intensity": null, "raman_active": false, "kinetic_energy": "In 59%, O 22%, Sr 19%"}, {"frequency_cm-1": 244, "symmetry": "A2u (∥ c)", "relative_intensity": 0, "raman_active": false, "kinetic_energy": "O 97%", "motion": "bends AlO₆ groups"}, {"frequency_cm-1": 270, "symmetry": "Eg", "relative_intensity": null, "raman_active": true, "kinetic_energy": "O 96%", "motion": "turns AlO₆ groups"}, {"frequency_cm-1": 280, "symmetry": "A1u", "relative_intensity": null, "raman_active": false, "kinetic_energy": "O 99%", "motion": "bends AlO₆ groups"}, {"frequency_cm-1": 311, "symmetry": "Eg", "relative_intensity": null, "raman_active": true, "kinetic_energy": "O 88%", "motion": "turns AlO₆ groups"}, {"frequency_cm-1": 323, "symmetry": "A2u (∥ c)", "relative_intensity": 100, "raman_active": false, "kinetic_energy": "O 70%, In 27%", "motion": "stretches In–O"}, {"frequency_cm-1": 347, "symmetry": "Eu (⊥ c)", "relative_intensity": 0, "raman_active": false, "kinetic_energy": "O 82%, Al 17%", "motion": "bends AlO₆ groups"}, {"frequency_cm-1": 350, "symmetry": "A1u", "relative_intensity": null, "raman_active": false, "kinetic_energy": "O 65%, Al 34%", "motion": "shifts AlO₆ groups"}, {"frequency_cm-1": 368, "symmetry": "Eg", "relative_intensity": null, "raman_active": true, "kinetic_energy": "O 100%", "motion": "stretches Al–O antisymmetrically"}, {"frequency_cm-1": 403, "symmetry": "Eu (⊥ c)", "relative_intensity": 0, "raman_active": false, "kinetic_energy": "O 83%, Al 16%", "motion": "bends AlO₆ groups"}, {"frequency_cm-1": 415, "symmetry": "Eg", "relative_intensity": null, "raman_active": true, "kinetic_energy": "O 99%", "motion": "stretches Al–O antisymmetrically"}, {"frequency_cm-1": 442, "symmetry": "Eu (⊥ c)", "relative_intensity": 52, "raman_active": false, "kinetic_energy": "O 55%, Al 44%", "motion": "stretches Al–O antisymmetrically"}, {"frequency_cm-1": 448, "symmetry": "Eu (⊥ c)", "relative_intensity": 19, "raman_active": false, "kinetic_energy": "O 92%", "motion": "bends AlO₆ groups"}, {"frequency_cm-1": 448, "symmetry": "Eg", "relative_intensity": null, "raman_active": true, "kinetic_energy": "O 99%", "motion": "bends AlO₆ groups"}, {"frequency_cm-1": 472, "symmetry": "Eg", "relative_intensity": null, "raman_active": true, "kinetic_energy": "O 98%"}, {"frequency_cm-1": 472, "symmetry": "Eu (⊥ c)", "relative_intensity": 43, "raman_active": false, "kinetic_energy": "O 64%, Al 33%", "motion": "bends AlO₆ groups"}, {"frequency_cm-1": 475, "symmetry": "A2g", "relative_intensity": null, "raman_active": false, "kinetic_energy": "O 92%", "motion": "bends AlO₆ groups"}, {"frequency_cm-1": 480, "symmetry": "A2u (∥ c)", "relative_intensity": 33, "raman_active": false, "kinetic_energy": "Al 86%", "motion": "stretches Al–O antisymmetrically"}, {"frequency_cm-1": 507, "symmetry": "A1u", "relative_intensity": null, "raman_active": false, "kinetic_energy": "Al 57%, O 43%", "motion": "stretches Al–O antisymmetrically"}, {"frequency_cm-1": 520, "symmetry": "A1g", "relative_intensity": null, "raman_active": true, "kinetic_energy": "O 100%", "motion": "bends AlO₆ groups"}, {"frequency_cm-1": 534, "symmetry": "Eu (⊥ c)", "relative_intensity": 4, "raman_active": false, "kinetic_energy": "O 78%, Al 20%", "motion": "bends AlO₆ groups"}, {"frequency_cm-1": 535, "symmetry": "A2u (∥ c)", "relative_intensity": 1, "raman_active": false, "kinetic_energy": "O 99%", "motion": "bends AlO₆ groups"}, {"frequency_cm-1": 579, "symmetry": "A2g", "relative_intensity": null, "raman_active": false, "kinetic_energy": "O 99%", "motion": "stretches Al–O symmetrically"}, {"frequency_cm-1": 595, "symmetry": "A1u", "relative_intensity": null, "raman_active": false, "kinetic_energy": "O 92%", "motion": "bends AlO₆ groups"}, {"frequency_cm-1": 600, "symmetry": "A1g", "relative_intensity": null, "raman_active": true, "kinetic_energy": "O 100%", "motion": "stretches Al–O symmetrically"}]}, "ground_state": {"method": "r²SCAN", "program": "dft", "energy_above_hull_meV_per_atom": 9, "magnetic_order": "none"}, "notes_on_the_results": {"notes": ["The second strongest line, at 229 cm⁻¹, is 96% as strong as the strongest, so a small error could make them change places.", "The Born charges, as means over directions and each element's atoms, are 2.49 for Sr, 3.01 for In, 2.85 for Al and −2.22 for O."]}, "run_times": {"this_property": ["r²SCAN DFPT Γ-point phonons, permittivity and Born charges with their ground state (22 atoms, 32 k-points, further k-points of its own for the field's response): 42 s on 16 vCPUs (Intel Xeon)."]}}